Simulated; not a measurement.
{"material": "amorphous Si₉₀Y₁₀ oxynitride with 17% N", "family": "silicate, aluminate and oxynitride glasses", "design": {"Al": 0, "Mg": 0, "Sr": 0, "La": 0, "Y": 10, "Sc": 0, "Ta": 0, "Ti": 0, "nitrogen": 17}, "nominal_atomic_percent": {"Si": 32.17, "Y": 3.58, "O": 53.33, "N": 10.92}, "method": "One small cell of this glass, which a learned potential quenched from the melt. r²SCAN in the DFT code relaxed the atoms without spin, in a cell whose volume the potential had set, and HSE06 was run on the result. A gap lies between a cell's highest filled and lowest empty levels at Γ, so tail and defect states count. The formation energy is from the elements' crystals and O₂ and N₂ molecules, with no correction. The quench is many orders of magnitude faster than any real melt's, and the glass has no hydrogen or pores, so a deposited film may be denser or lighter. This composition may crystallise, unmix or lose nitrogen when it is really melted.", "check_against_measurements": "None of these values has been checked against measurements.", "atoms_in_the_cell": {"N": 9, "O": 43, "Si": 26, "Y": 3}, "shows_crystalline_order": false, "formation_energy_ev_per_atom": -2.58, "r2scan_gap_ev": 4.17, "hse06_gap_ev": 5.146, "relaxation": {"converged": true, "steps": 9, "energy_change_ev": -0.133, "largest_force_left_ev_per_angstrom": 0.047}, "structure_from_the_learned_potential": {"cubic_cell_side_angstrom": 10.406, "positions_angstrom": {"N": [[1.293, 0.885, 2.468], [3.589, 9.181, 2.344], [3.826, 9.901, 6.647], [0.096, 5.357, 5.657], [5.0, 1.358, 2.219], [0.113, 3.385, 3.355], [0.724, 3.339, 0.613], [4.167, 7.666, 4.761], [2.957, 2.761, 3.637]], "O": [[0.112, 4.494, 8.44], [8.403, 5.212, 7.348], [6.172, 0.645, 7.445], [4.188, 6.39, 10.34], [8.37, 0.484, 9.1], [6.338, 9.463, 2.249], [4.331, 4.119, 1.587], [10.181, 7.111, 7.861], [6.165, 5.766, 4.924], [1.58, 6.822, 0.512], [8.309, 2.414, 7.439], [8.554, 10.37, 6.473], [8.631, 10.28, 1.192], [7.312, 3.982, 9.307], [0.801, 9.655, 7.46], [0.426, 0.627, 10.348], [8.722, 6.212, 9.969], [2.096, 9.516, 4.459], [8.692, 4.208, 1.262], [6.483, 5.467, 0.792], [8.254, 4.13, 4.59], [0.656, 1.23, 5.018], [7.575, 1.193, 3.156], [1.877, 3.189, 5.93], [8.681, 9.238, 3.643], [4.897, 6.881, 7.153], [4.953, 6.663, 2.374], [4.953, 9.73, 10.392], [1.916, 7.772, 6.241], [2.41, 4.906, 9.33], [6.407, 3.82, 6.603], [2.48, 6.695, 2.964], [5.941, 3.15, 4.064], [0.085, 5.776, 2.254], [3.898, 4.876, 5.469], [0.87, 8.554, 2.359], [7.415, 8.057, 8.547], [9.708, 8.709, 9.786], [2.915, 1.992, 0.834], [4.122, 2.151, 6.202], [2.375, 7.629, 8.725], [1.714, 2.368, 8.754], [5.671, 0.61, 4.815]], "Si": [[7.597, 3.844, 7.715], [6.685, 4.244, 5.038], [9.392, 10.266, 10.197], [3.86, 7.594, 3.088], [3.311, 3.372, 5.261], [1.218, 8.122, 7.661], [7.858, 0.843, 7.589], [1.282, 2.105, 3.76], [2.645, 6.413, 9.802], [10.009, 5.436, 7.218], [4.778, 6.287, 5.669], [10.232, 4.184, 1.812], [7.833, 10.064, 2.578], [7.828, 4.956, 0.114], [1.298, 1.671, 0.869], [9.85, 4.305, 4.628], [4.947, 10.061, 1.571], [1.187, 6.963, 2.056], [6.058, 1.588, 3.556], [1.987, 9.716, 2.793], [1.237, 3.76, 9.366], [3.112, 8.738, 5.582], [3.805, 2.612, 2.075], [4.948, 5.582, 1.187], [4.971, 0.713, 6.264], [8.825, 7.556, 9.076]], "Y": [[1.916, 1.262, 7.003], [10.025, 9.705, 5.176], [5.296, 8.592, 8.487]]}}, "structure_relaxed_by_dft": {"cubic_cell_side_angstrom": 10.406, "positions_angstrom": {"N": [[1.277, 0.884, 2.497], [3.592, 9.171, 2.311], [3.868, 9.88, 6.633], [0.146, 5.351, 5.702], [5.0, 1.361, 2.221], [0.102, 3.398, 3.387], [0.703, 3.333, 0.643], [4.15, 7.647, 4.726], [2.942, 2.762, 3.646]], "O": [[0.082, 4.474, 8.461], [8.394, 5.211, 7.321], [6.187, 0.608, 7.445], [4.105, 6.402, 0.009], [8.405, 0.475, 9.075], [6.338, 9.489, 2.235], [4.298, 4.114, 1.596], [10.179, 7.1, 7.865], [6.172, 5.784, 4.939], [1.452, 6.778, 0.479], [8.312, 2.408, 7.416], [8.549, 10.368, 6.451], [8.623, 10.296, 1.17], [7.373, 3.95, 9.303], [0.801, 9.644, 7.469], [0.441, 0.611, 10.368], [8.699, 6.228, 9.961], [2.111, 9.523, 4.464], [8.679, 4.241, 1.272], [6.434, 5.452, 0.707], [8.265, 4.18, 4.633], [0.655, 1.22, 5.044], [7.586, 1.211, 3.136], [1.864, 3.178, 5.931], [8.686, 9.25, 3.603], [4.898, 6.92, 7.139], [5.01, 6.642, 2.394], [4.964, 9.743, 10.367], [1.952, 7.77, 6.251], [2.387, 4.885, 9.345], [6.412, 3.814, 6.606], [2.516, 6.656, 2.87], [5.961, 3.172, 4.064], [0.07, 5.777, 2.307], [3.909, 4.865, 5.495], [0.876, 8.543, 2.376], [7.46, 8.07, 8.474], [9.712, 8.701, 9.802], [2.904, 1.963, 0.843], [4.097, 2.132, 6.217], [2.358, 7.603, 8.74], [1.69, 2.367, 8.789], [5.702, 0.648, 4.814]], "Si": [[7.608, 3.838, 7.709], [6.691, 4.264, 5.049], [9.404, 10.262, 10.193], [3.874, 7.577, 3.046], [3.299, 3.379, 5.27], [1.243, 8.121, 7.664], [7.88, 0.836, 7.578], [1.277, 2.111, 3.8], [2.593, 6.397, 9.829], [9.999, 5.428, 7.243], [4.773, 6.299, 5.665], [10.213, 4.184, 1.842], [7.832, 10.085, 2.559], [7.82, 4.959, 0.099], [1.288, 1.662, 0.895], [9.862, 4.341, 4.655], [4.954, 10.073, 1.545], [1.169, 6.957, 2.048], [6.08, 1.609, 3.546], [1.999, 9.714, 2.798], [1.215, 3.753, 9.393], [3.13, 8.735, 5.568], [3.798, 2.598, 2.08], [4.92, 5.567, 1.192], [4.987, 0.722, 6.251], [8.833, 7.566, 9.062]], "Y": [[1.94, 1.277, 7.017], [10.009, 9.702, 5.155], [5.355, 8.675, 8.433]]}}, "run_times": ["a learned potential's quench at 7 K/ps in LAMMPS, 4 melts to a run, 4 runs (400 atoms): 3,364 to 4,184 s each on 4 vCPUs (AMD EPYC).", "a learned potential's quench of 6 small cells in LAMMPS (81 atoms): 260 s on 4 vCPUs (AMD EPYC).", "r²SCAN relaxation, 6 runs (79 to 81 atoms): 20 to 115 s each on 16 vCPUs (AMD EPYC, Intel Xeon).", "r²SCAN single point, 6 runs (79 to 81 atoms): 6 to 20 s each on 16 vCPUs (AMD EPYC, Intel Xeon).", "HSE06 single point, 6 runs (79 to 81 atoms): 10 to 13 s each on 16 vCPUs (AMD EPYC)."]}